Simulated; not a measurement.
{"material": "Pm-3m YPt₃(111) on P3₁21 Se(10-10)", "family": "metals on semiconductors and insulators", "design": {"substrate": "Se", "film": "YPt3", "fit": 1}, "method": "One abrupt interface between two stoichiometric slabs in vacuum, at 0 K, with the film strained to the substrate. Indices are on the axes of each space group's standard setting. Each crystal was relaxed beforehand in r²SCAN+rVV10 in VASP. The learned potential PET-MAD ranked its faces and endings, and with D3 chose the arrangement, and but for magnetic metals and some other magnets set the film's thinning and inner displacements and each slab's far face, which DFT holds as they are. r²SCAN+rVV10 in our DFT code (PAW, 480 eV, dipole correction) relaxed up to 6 Å on each side of the interface, and the same atoms of each slab alone, for up to three pairs of endings. The values are those of the pair with the highest work of separation less the cost of its two cuts, which is the potential's less what the bare slabs gain in DFT. Band edges are those of the unstrained bulk crystals in HSE06, plus any spin–orbit shift from r²SCAN in VASP, lined up by the atoms' potentials in each slab's middle, and followed to the interface along any field there.", "check_against_measurements": {"summary": "The barriers were compared with published measurements on 249 pairs, whatever face was measured and with a pair's two barriers related by its measured gap, and were 0.45 eV off for electrons and 0.53 for holes (root mean square), with the largest misses on wide gaps. Their differences between two substrates under one metal beat predicting none, though for electrons only narrowly without the gaps of over 5 eV, but those between two metals on one substrate didn't: they were 0.44 eV off against 0.38, though 70% of those measured at 0.2 eV or more had the right sign. The works were compared with those of 62 pairs, mostly from liquid drops on ceramics or glass and then raised by 28% (the median by which the solid metals' calculated surface energies exceed their liquids' measured surface tensions), and were 0.76 J/m² too high on average, most of all on nitrides, SiC and diamond, and their differences were worse than predicting none (1.04 against 0.54 J/m²). The dipole is unchecked. Where two metals' barriers were calculated to differ by 0.65 eV or more, the measured difference was typically a third of that, so a ranking of metals is the calculation's, and may not hold in real contacts. The 25 electron barriers that were calculated at 0.6 eV or less, with 1.5 eV or more for holes, were 0.5 eV too low on average. About a fifth of the library was added after this comparison: most of its magnets, ordered alloys and semimetals, every crystal of over 24 atoms, and those with Pr, Nd or a noble gas. Eleven electron barriers with those metals, seven of them Cr's, were then 0.77 eV off, or 0.43 without Cr on BN, which was 2.2 eV too low. Three more were stopped unfinished.", "properties": {"electron barrier": {"bar": "missed, with an error in a change of substrate of 0.63 eV, against a bar of 0.40 and 1.31 for predicting no change", "least_change_taken_as_resolved": "0.65 eV"}, "hole barrier": {"bar": "missed, with an error in a change of substrate of 0.80 eV, against a bar of 0.40 and 1.71 for predicting no change", "least_change_taken_as_resolved": "0.8 eV"}}, "failed": {"a barrier's change between two metals on one substrate": "an error of 0.44 eV, against a bar of 0.40 and 0.38 for predicting no change", "work of separation": "an error in a change of 1.04 J/m², against a bar of 0.45 and 0.54 for predicting no change"}}, "known_limit": "Against measurements of liquid metals on crystals with a gap, this method's works of separation did worse than predicting no change. They are those of ideal, clean faces, and can be many times the measured ones, above all on diamond, SiC and nitrides.", "warnings": ["Nothing tests how far the two crystals would react in time, or whether this interface could be grown. Other faces, endings or oxygen contents can give very different values."], "caution": "Some of these results are doubtful; see the notes after them.", "substrate": {"formula": "Se", "space_group": "P3_121", "lattice_lengths_A": [4.312, 4.312, 5.031], "face": "(10-10)", "cells_in_the_ending": 1, "outer_planes_before_relaxing": "Se, Se at 0.9 Å, Se at 1.7 Å", "hse06_gap_eV": 1.57, "r2scan_rvv10_gap_without_spin_orbit_coupling_eV": 1.09, "spin_orbit_coupling_included": true, "bare_ionisation_energy_eV": 5.42, "bare_electron_affinity_eV": 3.84}, "film": {"formula": "YPt3", "space_group": "Pm-3m", "lattice_lengths_A": [4.088, 4.088, 4.088], "face": "(111)", "cells_in_the_ending": 1, "outer_planes_before_relaxing": "YPt₃, YPt₃ at 2.4 Å", "on_the_relaxed_bare_face": "each element's outermost atom lies at a depth of 0.0 Å for Y and 0.2 Å for Pt", "note": "The lattice lengths are the unstrained crystal's, and the bare levels the strained film's.", "bare_work_function_eV": 4.39}, "fit": "3 cells of YPt₃(111) on 4 of Se(10-10), with [2-1-1] along [2-42-3], in 86.8 Å² and 132 atoms; the film is strained by +0.5% and −0.6% in the plane and +0.2% along its normal", "values": {"electron_barrier_eV": 1.02, "hole_barrier_eV": 0.55, "work_of_separation_J_per_m2": 1.89, "shortest_distance_across_A": 2.39, "interface_dipole_eV": -0.47}, "standard_errors": {}, "definitions": {"electron_barrier_eV": "The substrate's conduction edge less the Fermi level.", "hole_barrier_eV": "The Fermi level less the substrate's valence edge.", "work_of_separation_J_per_m2": "The energy to part the interface into two relaxed slabs, with the film still strained.", "shortest_distance_across_A": "The shortest distance between an atom of the substrate and one of the film.", "interface_dipole_eV": "How far joining raises the film's levels against the substrate's, from where a common vacuum level puts them."}, "search": ["the learned potential PET-MAD, with D3's dispersion, relaxed 32 placings, and has a work of separation of 1.90 J/m² for this one", "Se ends, before relaxing and in one cell of its face, in Se, Se at 0.9 Å, Se at 1.7 Å", "YPt₃ ends, before relaxing and in one cell of its face, in YPt₃, YPt₃ at 2.4 Å"], "other_endings": [], "bonding": "shortest distance across 2.39 Å (Pt–Se, the film's atom first); contacts within 1.17 times their covalent radii and 0.7 Å of both atoms' shortest: Pt–Se 11.5 per nm² at 2.39–2.60 Å, Y–Se 5.8 per nm² at 2.89–3.20 Å", "structure": {"cell_A": [[8.624, 5.031, 0.0], [-8.624, 5.031, 0.0], [0.0, 0.0, 46.08]], "symbols": "Se Se Se Se Se Se Se Se Se Se Se Se Se Se Se Se Se Se Se Se Se Se Se Se Se Se Se Se Se Se Se Se Se Se Se Se Se Se Se Se Se Se Se Se Se Se Se Se Se Se Se Se Se Se Se Se Se Se Se Se Se Se Se Se Se Se Se Se Se Se Se Se Y Pt Pt Pt Y Pt Pt Pt Y Pt Pt Pt Y Pt Pt Pt Y Pt Pt Pt Y Pt Pt Pt Y Pt Pt Pt Y Pt Pt Pt Y Pt Pt Pt Y Pt Pt Pt Y Pt Pt Pt Y Pt Pt Pt Y Pt Pt Pt Y Pt Pt Pt Y Pt Pt Pt", "substrate_atoms": 72, "positions_from_the_learned_potential_A": [[-1.71, 4.93, 6.82], [-3.13, 6.63, 7.6], [-1.69, 8.29, 8.52], [-3.86, 5.02, 10.7], [-0.98, 6.71, 11.55], [4.8, 3.35, 12.4], [-1.66, 5.03, 14.43], [-3.14, 6.71, 15.28], [-1.66, 8.39, 16.13], [-3.82, 5.03, 18.17], [-0.98, 6.71, 19.02], [4.8, 3.35, 19.87], [-1.66, 5.03, 21.9], [-3.12, 6.73, 22.69], [-1.72, 8.39, 23.61], [-4.61, 5.75, 25.84], [-2.22, 5.95, 26.24], [4.38, 4.14, 26.65], [-6.02, 4.93, 6.82], [1.18, 1.6, 7.6], [2.62, 3.26, 8.52], [-8.17, 5.02, 10.7], [-5.29, 6.71, 11.55], [0.49, 3.35, 12.4], [-5.98, 5.03, 14.43], [1.17, 1.68, 15.28], [2.65, 3.35, 16.13], [-8.13, 5.03, 18.17], [-5.29, 6.71, 19.02], [0.49, 3.35, 19.87], [-5.98, 5.03, 21.9], [1.18, 1.67, 22.79], [2.59, 3.36, 23.6], [-8.0, 5.02, 26.59], [2.57, 2.19, 27.15], [0.38, 4.09, 27.49], [2.6, 4.93, 6.82], [1.18, 6.63, 7.6], [2.62, 8.29, 8.52], [0.46, 5.02, 10.7], [3.33, 6.71, 11.55], [0.49, 8.39, 12.4], [2.65, 5.03, 14.43], [1.17, 6.71, 15.28], [2.65, 8.39, 16.13], [0.49, 5.03, 18.17], [3.33, 6.71, 19.02], [0.49, 8.39, 19.87], [2.65, 5.03, 21.9], [1.15, 6.71, 22.66], [2.53, 8.39, 23.58], [0.55, 5.99, 26.04], [2.33, 7.33, 27.15], [-1.82, 7.94, 27.97], [6.91, 4.93, 6.82], [5.5, 6.63, 7.6], [-1.69, 3.26, 8.52], [4.77, 5.02, 10.7], [-0.98, 1.68, 11.55], [-3.82, 3.35, 12.4], [6.96, 5.03, 14.43], [5.49, 6.71, 15.28], [-1.66, 3.35, 16.13], [4.8, 5.03, 18.17], [-0.98, 1.68, 19.02], [-3.82, 3.35, 19.87], [6.96, 5.03, 21.9], [5.51, 6.7, 22.79], [-1.75, 3.4, 23.66], [3.9, 6.15, 25.61], [-1.18, 1.12, 27.59], [-3.94, 3.53, 27.8], [1.05, 3.06, 39.26], [5.35, 5.57, 39.03], [-1.83, 3.08, 39.03], [-0.37, 0.54, 39.02], [-7.57, 4.73, 36.71], [-0.37, 2.23, 36.72], [6.8, 4.71, 36.72], [2.47, 2.23, 36.72], [-1.83, 1.37, 34.37], [2.49, 3.89, 34.37], [1.05, 1.38, 34.37], [-0.39, 3.89, 34.37], [1.06, 3.03, 32.04], [5.32, 5.54, 32.0], [-1.81, 3.11, 32.0], [-0.36, 0.52, 32.02], [-7.59, 4.76, 29.42], [-0.51, 2.26, 29.73], [6.75, 4.9, 29.69], [2.62, 2.13, 29.59], [-4.7, 3.06, 39.26], [-0.4, 5.57, 39.03], [1.05, 8.11, 39.03], [2.5, 5.57, 39.02], [3.92, 4.73, 36.71], [2.5, 7.26, 36.72], [1.05, 4.71, 36.72], [-3.28, 2.23, 36.72], [1.05, 6.41, 34.37], [-3.26, 3.89, 34.37], [3.92, 6.41, 34.37], [-6.14, 3.89, 34.37], [-4.72, 3.04, 32.07], [-0.41, 5.54, 32.01], [1.07, 8.11, 31.98], [2.49, 5.54, 31.98], [3.9, 4.73, 29.43], [2.36, 7.17, 29.63], [1.04, 4.74, 29.74], [-3.33, 2.22, 29.77], [-1.83, 8.09, 39.26], [-6.15, 5.57, 39.03], [3.92, 3.08, 39.03], [-3.25, 5.57, 39.02], [-1.82, 4.73, 36.71], [-3.25, 7.26, 36.72], [-4.7, 4.71, 36.72], [-0.41, 7.26, 36.72], [-4.7, 6.41, 34.37], [-0.39, 8.92, 34.37], [-1.83, 6.41, 34.37], [5.36, 3.89, 34.37], [-1.82, 8.09, 32.07], [-6.17, 5.56, 31.97], [3.9, 3.07, 31.99], [-3.23, 5.56, 32.01], [-1.83, 4.82, 29.2], [-3.28, 7.25, 29.77], [-4.72, 4.74, 29.76], [-0.36, 7.24, 29.76]], "relaxed_positions_A": [[-1.71, 4.93, 6.82], [-3.13, 6.63, 7.6], [-1.69, 8.29, 8.52], [-3.86, 5.02, 10.7], [-0.98, 6.71, 11.55], [4.8, 3.35, 12.4], [-1.66, 5.03, 14.43], [-3.14, 6.71, 15.28], [-1.66, 8.39, 16.13], [-3.82, 5.03, 18.17], [-0.98, 6.71, 19.02], [4.8, 3.35, 19.87], [-1.66, 5.03, 21.9], [-3.12, 6.72, 22.74], [-1.71, 8.41, 23.62], [-4.77, 5.84, 25.73], [-2.68, 5.25, 26.53], [4.37, 4.14, 26.73], [-6.02, 4.93, 6.82], [1.18, 1.6, 7.6], [2.62, 3.26, 8.52], [-8.17, 5.02, 10.7], [-5.29, 6.71, 11.55], [0.49, 3.35, 12.4], [-5.98, 5.03, 14.43], [1.17, 1.68, 15.28], [2.65, 3.35, 16.13], [-8.13, 5.03, 18.17], [-5.29, 6.71, 19.02], [0.49, 3.35, 19.87], [-5.98, 5.03, 21.9], [1.17, 1.68, 22.76], [2.54, 3.39, 23.63], [-7.92, 5.12, 26.65], [2.44, 2.22, 27.21], [0.12, 4.17, 27.53], [2.6, 4.93, 6.82], [1.18, 6.63, 7.6], [2.62, 8.29, 8.52], [0.46, 5.02, 10.7], [3.33, 6.71, 11.55], [0.49, 8.39, 12.4], [2.65, 5.03, 14.43], [1.17, 6.71, 15.28], [2.65, 8.39, 16.13], [0.49, 5.03, 18.17], [3.33, 6.71, 19.02], [0.49, 8.39, 19.87], [2.65, 5.03, 21.9], [1.14, 6.71, 22.64], [2.51, 8.4, 23.6], [0.28, 6.11, 26.08], [2.14, 7.24, 27.03], [-1.85, 7.92, 28.08], [6.91, 4.93, 6.82], [5.5, 6.63, 7.6], [-1.69, 3.26, 8.52], [4.77, 5.02, 10.7], [-0.98, 1.68, 11.55], [-3.82, 3.35, 12.4], [6.96, 5.03, 14.43], [5.49, 6.71, 15.28], [-1.66, 3.35, 16.13], [4.8, 5.03, 18.17], [-0.98, 1.68, 19.02], [-3.82, 3.35, 19.87], [6.96, 5.03, 21.9], [5.49, 6.71, 22.72], [-1.72, 3.36, 23.59], [3.84, 6.1, 25.64], [-1.15, 1.2, 27.59], [-4.06, 3.49, 27.97], [1.04, 3.09, 39.3], [5.35, 5.6, 39.07], [-1.83, 3.11, 39.07], [-0.38, 0.57, 39.07], [-7.58, 4.76, 36.76], [-0.38, 2.26, 36.77], [6.79, 4.74, 36.77], [2.46, 2.26, 36.77], [-1.83, 1.4, 34.42], [2.48, 3.92, 34.42], [1.04, 1.41, 34.42], [-0.4, 3.92, 34.42], [1.05, 3.07, 32.07], [5.32, 5.56, 32.03], [-1.82, 3.12, 32.07], [-0.39, 0.56, 32.05], [-7.59, 4.79, 29.5], [-0.49, 2.24, 29.79], [6.75, 4.82, 29.66], [2.56, 2.2, 29.65], [-4.71, 3.09, 39.3], [-0.4, 5.6, 39.07], [1.04, 8.14, 39.07], [2.49, 5.6, 39.07], [3.92, 4.76, 36.76], [2.5, 7.29, 36.77], [1.04, 4.74, 36.77], [-3.29, 2.26, 36.77], [1.04, 6.44, 34.42], [-3.27, 3.92, 34.42], [3.92, 6.44, 34.42], [-6.14, 3.92, 34.42], [-4.73, 3.05, 32.1], [-0.41, 5.58, 32.08], [1.06, 8.14, 32.02], [2.47, 5.56, 32.01], [3.87, 4.75, 29.52], [2.37, 7.23, 29.59], [1.03, 4.79, 29.75], [-3.28, 2.18, 29.81], [-1.83, 8.12, 39.3], [-6.15, 5.6, 39.07], [3.92, 3.11, 39.07], [-3.26, 5.6, 39.07], [-1.83, 4.76, 36.76], [-3.25, 7.29, 36.77], [-4.71, 4.74, 36.77], [-0.41, 7.29, 36.77], [-4.71, 6.44, 34.42], [-0.4, 8.95, 34.42], [-1.83, 6.44, 34.42], [5.35, 3.92, 34.42], [-1.83, 8.13, 32.12], [-6.18, 5.58, 32.04], [3.89, 3.1, 32.04], [-3.26, 5.59, 32.1], [-1.86, 4.78, 29.59], [-3.31, 7.25, 29.86], [-4.76, 4.81, 29.83], [-0.36, 7.25, 29.83]], "largest_force_eV_per_A": 0.034}, "notes_on_the_results": {"warnings": ["The joined cell has rearranged, moving an atom of Se in Se by 2.5 Å, and another search could end elsewhere.", "The crystals have begun to react or mix, and the values include that. These atoms have lost at least half of their shortest bonds to their own crystal, and are bonded to the other: 2 Se of Se (from Se to Pt)."]}, "run_times": ["structure search with the learned potential PET-MAD and D3 (132 atoms): 448 s on 16 vCPUs (AMD EPYC).", "r²SCAN+rVV10 potentials and edges of a bulk crystal in our DFT code (3 atoms): 14 s on 16 vCPUs (Intel Xeon).", "HSE06 band edges of a bulk crystal in our DFT code (3 atoms): 12 s on 16 vCPUs (AMD EPYC).", "r²SCAN+rVV10 relaxation of a slab in our DFT code, 3 runs (60 to 132 atoms): 41 to 498 s each on 16 vCPUs (AMD EPYC, Intel Xeon).", "r²SCAN+rVV10 single point of a slab in our DFT code, 3 runs (60 to 132 atoms): 43 to 398 s each on 16 vCPUs (AMD EPYC)."]}